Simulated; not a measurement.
{"material": "Fm-3m TmN(100) on P4₂/mnm SnO₂(100)", "family": "junctions of semiconductors and insulators", "design": {"substrate": "SnO2", "film": "TmN", "fit": 1}, "method": "One abrupt interface between two stoichiometric slabs in vacuum, at 0 K, with the film strained to the substrate. Indices are on the axes of each space group's standard setting. Each crystal was relaxed beforehand in r²SCAN+rVV10 in VASP. The learned potential PET-MAD ranked its faces and endings, and with D3 chose the arrangement, and but for magnetic metals and some other magnets set the film's thinning and inner displacements and each slab's far face, which DFT holds as they are. r²SCAN+rVV10 in our DFT code (PAW, 480 eV, dipole correction) relaxed up to 6 Å on each side of the interface, and the same atoms of each slab alone, for up to three pairs of endings. The values are those of the pair with the highest work of separation less the cost of its two cuts, which is the potential's less what the bare slabs gain in DFT. Band edges are those of the unstrained bulk crystals in HSE06, plus any spin–orbit shift from r²SCAN in VASP, lined up by the atoms' potentials in each slab's middle, and followed to the interface along any field there.", "check_against_measurements": {"summary": "The valence offsets were compared with published measurements on 103 pairs, whatever face was measured, and the conduction offsets on 40, many of them derived from measured gaps. They were 0.91 and 0.93 eV off (root mean square). Half of the valence offsets were within 0.38 eV, but 19 missed by over 1 eV, and the worst by 3.9 eV. Sorted afterwards, those with a face that is said to be made neutral by a partly filled plane, or with a warning of a field, did no better than predicting no change, and those with a gap of over 6 eV were about 1.2 eV off. The work and the dipole are unchecked. About a fifth of the library was added after this comparison: most of its magnets, ordered alloys and semimetals, every crystal of over 24 atoms, and those with Pr, Nd or a noble gas.", "properties": {"valence offset": {"bar": "missed, with a mean error in a change of 0.92 eV, against a bar of 0.35 and 1.76 for predicting no change", "least_change_taken_as_resolved": "0.95 eV"}, "conduction offset": {"bar": "missed, with a mean error in a change of 0.70 eV, against a bar of 0.35 and 1.42 for predicting no change", "least_change_taken_as_resolved": "0.95 eV"}}}, "known_limit": "Where our DFT code holds a lanthanide's 4f shell in the core, it uses pslibrary's PAW files with an added f projector. That projector was set by agreement with VASP, so a repeat in VASP isn't wholly independent.", "warnings": ["The 4f electrons of Tm are held in the core, as for a trivalent atom, by pslibrary's PAW files with an added f projector that was set by agreement with VASP.", "Nothing tests how far the two crystals would react in time, or whether this interface could be grown. Other faces, endings or oxygen contents can give very different values."], "caution": "Some of these results are doubtful; see the notes after them.", "substrate": {"formula": "SnO2", "space_group": "P4_2/mnm", "lattice_lengths_A": [4.752, 4.752, 3.205], "face": "(100)", "cells_in_the_ending": 1, "outer_planes_before_relaxing": "O, Sn at 0.9 Å, O at 1.8 Å, O at 2.4 Å", "on_the_relaxed_bare_face": "each element's outermost atom lies at a depth of 0.0 Å for O and 1.0 Å for Sn", "hse06_gap_eV": 2.85, "r2scan_rvv10_gap_without_spin_orbit_coupling_eV": 1.75, "spin_orbit_coupling_included": true, "bare_ionisation_energy_eV": 9.28, "bare_electron_affinity_eV": 6.43}, "film": {"formula": "TmN", "space_group": "Fm-3m", "lattice_lengths_A": [4.776, 4.776, 4.776], "face": "(100)", "cells_in_the_ending": 1, "outer_planes_before_relaxing": "TmN, TmN at 2.4 Å", "on_the_relaxed_bare_face": "each element's outermost atom lies at a depth of 0.0 Å for Tm and 0.0 Å for N", "note": "The lattice lengths are the unstrained crystal's, and the bare levels the strained film's.", "hse06_gap_eV": 0.94, "r2scan_rvv10_gap_without_spin_orbit_coupling_eV": 0.48, "spin_orbit_coupling_included": true, "bare_ionisation_energy_eV": 4.02, "bare_electron_affinity_eV": 3.08}, "fit": "4 cells of TmN(100) on 3 of SnO₂(100), with [001] along [010], in 45.7 Å² and 152 atoms; the film is strained by +0.6% and −0.5% in the plane and +0.2% along its normal", "values": {"valence_offset_eV": 3.16, "conduction_offset_eV": 1.24, "work_of_separation_J_per_m2": 0.96, "shortest_distance_across_A": 2.36, "interface_dipole_eV": -2.11, "alignment": "a broken gap (type III), with the lower conduction edge in SnO₂ and the higher valence edge in TmN"}, "standard_errors": {"valence_offset_eV": 0.2, "conduction_offset_eV": 0.2, "interface_dipole_eV": 0.2}, "definitions": {"valence_offset_eV": "The film's valence edge less the substrate's.", "conduction_offset_eV": "The film's conduction edge less the substrate's.", "work_of_separation_J_per_m2": "The energy to part the interface into two relaxed slabs, with the film still strained.", "shortest_distance_across_A": "The shortest distance between an atom of the substrate and one of the film.", "interface_dipole_eV": "How far joining raises the film's levels against the substrate's, from where a common vacuum level puts them.", "standard_errors": "Rough allowances for tied endings, a field in a slab, charge in r²SCAN's bands or a semimetal's gap on the k-mesh. They aren't statistical, and leave out the method's own error."}, "search": ["the learned potential PET-MAD, with D3's dispersion, relaxed 32 placings, and has a work of separation of 1.31 J/m² for this one", "SnO₂ ends, before relaxing and in one cell of its face, in O, Sn at 0.9 Å, O at 1.8 Å, O at 2.4 Å", "TmN ends, before relaxing and in one cell of its face, in TmN, TmN at 2.4 Å", "the potential has no spin, and was given Y in place of Tm"], "other_endings": [], "bonding": "shortest distance across 2.36 Å (Tm–O, the film's atom first); contacts within 1.17 times their covalent radii and 0.7 Å of both atoms' shortest: Tm–O 6.6 per nm² at 2.36–2.38 Å, Tm–Sn 2.2 per nm² at 3.51 Å", "structure": {"cell_A": [[0.0, 4.752, 0.0], [-9.614, 0.0, 0.0], [0.0, 0.0, 57.6]], "symbols": "O Sn O O Sn O O Sn O O Sn O O Sn O O Sn O O Sn O O Sn O O Sn O O Sn O O Sn O O Sn O O Sn O O Sn O O Sn O O Sn O O Sn O O Sn O O Sn O O Sn O O Sn O O Sn O O Sn O O Sn O Tm N Tm N Tm N Tm N Tm N Tm N Tm N Tm N Tm N Tm N Tm N Tm N Tm N Tm N Tm N Tm N Tm N Tm N Tm N Tm N Tm N Tm N Tm N Tm N Tm N Tm N Tm N Tm N Tm N Tm N Tm N Tm N Tm N Tm N Tm N Tm N Tm N Tm N Tm N Tm N", "substrate_atoms": 72, "positions_from_the_learned_potential_A": [[-6.41, 1.73, 7.28], [-4.81, 2.32, 8.32], [-6.41, 3.43, 9.18], [-4.81, 0.97, 9.84], [-6.41, 0.01, 10.72], [-4.81, 3.82, 11.63], [-6.41, 1.45, 12.18], [-4.81, 2.38, 13.09], [-6.41, 3.3, 14.02], [-4.81, 0.92, 14.54], [-6.41, 0.0, 15.47], [-4.81, 3.83, 16.39], [-6.41, 1.45, 16.92], [-4.81, 2.38, 17.84], [-6.41, 3.3, 18.77], [-4.81, 0.92, 19.3], [-6.41, 0.0, 20.22], [-4.81, 3.88, 21.19], [-6.43, 1.45, 21.7], [-4.81, 2.39, 22.54], [-6.39, 3.25, 23.6], [-4.8, 0.93, 23.94], [-6.41, 0.04, 24.92], [-4.81, 4.67, 26.2], [-3.21, 1.73, 7.28], [-1.6, 2.32, 8.32], [-3.2, 3.43, 9.18], [-1.6, 0.97, 9.84], [-3.21, 0.01, 10.72], [-1.6, 3.82, 11.63], [-3.2, 1.45, 12.18], [-1.6, 2.38, 13.09], [-3.2, 3.3, 14.02], [-1.6, 0.92, 14.54], [-3.2, 0.0, 15.47], [-1.6, 3.83, 16.39], [-3.2, 1.45, 16.92], [-1.6, 2.38, 17.84], [-3.2, 3.3, 18.77], [-1.6, 0.92, 19.3], [-3.2, 0.0, 20.22], [-1.6, 3.86, 21.21], [-3.18, 1.45, 21.7], [-1.6, 2.37, 22.6], [-3.22, 3.25, 23.61], [-1.56, 1.02, 24.2], [-3.2, 0.03, 24.92], [-1.71, 4.0, 26.08], [-0.0, 1.73, 7.28], [-8.01, 2.32, 8.32], [-9.61, 3.43, 9.18], [-8.01, 0.97, 9.84], [-0.0, 0.01, 10.72], [-8.01, 3.82, 11.63], [-9.61, 1.45, 12.18], [-8.01, 2.38, 13.09], [0.0, 3.3, 14.02], [-8.01, 0.92, 14.54], [0.0, 0.0, 15.47], [-8.01, 3.83, 16.39], [0.0, 1.45, 16.92], [-8.01, 2.38, 17.84], [0.0, 3.3, 18.77], [-8.01, 0.92, 19.3], [0.0, 0.0, 20.22], [-8.01, 3.86, 21.21], [-9.61, 1.43, 21.73], [-8.01, 2.37, 22.6], [-9.61, 3.29, 23.57], [-8.05, 1.02, 24.2], [-9.61, 4.59, 25.07], [-7.9, 4.0, 26.08], [-2.39, 0.97, 50.32], [-2.4, 3.34, 50.26], [-2.39, 3.34, 47.9], [-2.4, 0.97, 47.92], [-2.39, 0.97, 45.41], [-2.39, 3.35, 45.41], [-2.39, 3.35, 43.01], [-2.39, 0.97, 43.01], [-2.39, 0.97, 40.62], [-2.39, 3.35, 40.62], [-2.39, 3.35, 38.23], [-2.39, 0.97, 38.23], [-2.39, 0.97, 35.84], [-2.39, 3.35, 35.84], [-2.39, 3.35, 33.44], [-2.39, 0.97, 33.44], [-2.42, 0.97, 30.92], [-2.39, 3.36, 31.01], [-2.37, 3.36, 28.35], [-2.4, 1.01, 28.6], [-7.2, 0.97, 50.32], [-7.2, 3.34, 50.26], [-7.2, 3.34, 47.9], [-7.2, 0.97, 47.92], [-7.2, 0.97, 45.41], [-7.2, 3.35, 45.41], [-7.2, 3.35, 43.01], [-7.2, 0.97, 43.01], [-7.2, 0.97, 40.62], [-7.2, 3.35, 40.62], [-7.2, 3.35, 38.23], [-7.2, 0.97, 38.23], [-7.2, 0.97, 35.84], [-7.2, 3.35, 35.84], [-7.2, 3.35, 33.44], [-7.2, 0.97, 33.44], [-7.18, 0.97, 30.92], [-7.21, 3.36, 31.01], [-7.23, 3.36, 28.35], [-7.2, 1.01, 28.6], [-4.8, 3.34, 50.32], [-4.8, 0.97, 50.26], [-4.8, 0.97, 47.9], [-4.8, 3.35, 47.92], [-4.8, 3.35, 45.41], [-4.8, 0.97, 45.41], [-4.8, 0.97, 43.01], [-4.8, 3.35, 43.01], [-4.8, 3.35, 40.62], [-4.8, 0.97, 40.62], [-4.8, 0.97, 38.23], [-4.8, 3.35, 38.23], [-4.8, 3.35, 35.84], [-4.8, 0.97, 35.84], [-4.8, 0.97, 33.44], [-4.8, 3.35, 33.44], [-4.8, 3.34, 30.92], [-4.8, 0.95, 30.99], [-4.8, 0.94, 28.42], [-4.8, 3.26, 28.65], [-9.61, 3.34, 50.32], [-9.61, 0.97, 50.26], [-9.6, 0.97, 47.9], [-9.61, 3.35, 47.92], [-9.6, 3.35, 45.41], [-9.6, 0.97, 45.41], [-9.6, 0.97, 43.01], [-9.6, 3.35, 43.01], [-9.6, 3.35, 40.62], [-9.6, 0.97, 40.62], [-9.6, 0.97, 38.23], [-9.6, 3.35, 38.23], [-9.6, 3.35, 35.84], [-9.6, 0.97, 35.84], [-9.6, 0.97, 33.44], [-9.6, 3.35, 33.44], [-9.6, 3.35, 30.95], [-9.61, 0.97, 30.94], [-9.61, 0.97, 28.57], [-9.61, 3.33, 28.66]], "relaxed_positions_A": [[-6.41, 1.73, 7.28], [-4.81, 2.32, 8.32], [-6.41, 3.43, 9.18], [-4.81, 0.97, 9.84], [-6.41, 0.01, 10.72], [-4.81, 3.82, 11.63], [-6.41, 1.45, 12.18], [-4.81, 2.38, 13.09], [-6.41, 3.3, 14.02], [-4.81, 0.92, 14.54], [-6.41, 0.0, 15.47], [-4.81, 3.83, 16.39], [-6.41, 1.45, 16.92], [-4.81, 2.38, 17.84], [-6.41, 3.3, 18.77], [-4.81, 0.92, 19.3], [-6.41, 0.0, 20.22], [-4.81, 3.85, 21.13], [-6.43, 1.46, 21.67], [-4.81, 2.39, 22.54], [-6.38, 3.29, 23.55], [-4.81, 0.92, 23.91], [-6.41, 0.03, 24.93], [-4.81, 4.69, 26.2], [-3.21, 1.73, 7.28], [-1.6, 2.32, 8.32], [-3.2, 3.43, 9.18], [-1.6, 0.97, 9.84], [-3.21, 0.01, 10.72], [-1.6, 3.82, 11.63], [-3.2, 1.45, 12.18], [-1.6, 2.38, 13.09], [-3.2, 3.3, 14.02], [-1.6, 0.92, 14.54], [-3.2, 0.0, 15.47], [-1.6, 3.83, 16.39], [-3.2, 1.45, 16.92], [-1.6, 2.38, 17.84], [-3.2, 3.3, 18.77], [-1.6, 0.92, 19.3], [-3.2, 0.0, 20.22], [-1.6, 3.84, 21.17], [-3.18, 1.46, 21.67], [-1.6, 2.37, 22.63], [-3.23, 3.29, 23.55], [-1.57, 1.01, 24.2], [-3.21, 0.03, 24.93], [-1.76, 3.85, 26.01], [-0.0, 1.73, 7.28], [-8.01, 2.32, 8.32], [-9.61, 3.43, 9.18], [-8.01, 0.97, 9.84], [-0.0, 0.01, 10.72], [-8.01, 3.82, 11.63], [-9.61, 1.45, 12.18], [-8.01, 2.38, 13.09], [0.0, 3.3, 14.02], [-8.01, 0.92, 14.54], [0.0, 0.0, 15.47], [-8.01, 3.83, 16.39], [0.0, 1.45, 16.92], [-8.01, 2.38, 17.84], [0.0, 3.3, 18.77], [-8.01, 0.92, 19.3], [0.0, 0.0, 20.22], [-8.01, 3.84, 21.17], [-9.61, 1.44, 21.71], [-8.02, 2.37, 22.63], [-9.61, 3.32, 23.55], [-8.04, 1.01, 24.2], [-9.61, 4.55, 25.14], [-7.85, 3.85, 26.01], [-2.4, 0.97, 50.0], [-2.4, 3.34, 49.94], [-2.4, 3.34, 47.58], [-2.4, 0.97, 47.59], [-2.4, 0.97, 45.09], [-2.4, 3.35, 45.09], [-2.4, 3.35, 42.69], [-2.4, 0.97, 42.69], [-2.4, 0.97, 40.3], [-2.4, 3.35, 40.3], [-2.4, 3.35, 37.91], [-2.4, 0.97, 37.91], [-2.4, 0.97, 35.51], [-2.4, 3.35, 35.51], [-2.4, 3.35, 33.12], [-2.4, 0.97, 33.12], [-2.42, 0.97, 30.72], [-2.39, 3.35, 30.76], [-2.36, 3.35, 28.26], [-2.39, 0.99, 28.45], [-7.21, 0.97, 50.0], [-7.21, 3.34, 49.94], [-7.2, 3.34, 47.58], [-7.21, 0.97, 47.59], [-7.2, 0.97, 45.09], [-7.2, 3.35, 45.09], [-7.2, 3.35, 42.69], [-7.2, 0.97, 42.69], [-7.2, 0.97, 40.3], [-7.2, 3.35, 40.3], [-7.2, 3.35, 37.91], [-7.2, 0.97, 37.91], [-7.2, 0.97, 35.51], [-7.2, 3.35, 35.51], [-7.2, 3.35, 33.12], [-7.2, 0.97, 33.12], [-7.18, 0.97, 30.72], [-7.21, 3.35, 30.76], [-7.24, 3.35, 28.26], [-7.21, 0.99, 28.45], [-4.8, 3.34, 50.0], [-4.8, 0.97, 49.94], [-4.8, 0.97, 47.58], [-4.8, 3.35, 47.59], [-4.8, 3.35, 45.09], [-4.8, 0.97, 45.09], [-4.8, 0.97, 42.69], [-4.8, 3.35, 42.69], [-4.8, 3.35, 40.3], [-4.8, 0.97, 40.3], [-4.8, 0.97, 37.91], [-4.8, 3.35, 37.91], [-4.8, 3.35, 35.51], [-4.8, 0.97, 35.51], [-4.8, 0.97, 33.12], [-4.8, 3.35, 33.12], [-4.8, 3.34, 30.73], [-4.8, 0.95, 30.75], [-4.8, 0.95, 28.33], [-4.8, 3.25, 28.51], [-9.61, 3.34, 50.0], [-9.61, 0.97, 49.94], [-9.61, 0.97, 47.58], [-9.61, 3.35, 47.59], [-9.61, 3.35, 45.09], [-9.61, 0.97, 45.09], [-9.61, 0.97, 42.69], [-9.61, 3.35, 42.69], [-9.61, 3.35, 40.3], [-9.61, 0.97, 40.3], [-9.61, 0.97, 37.91], [-9.61, 3.35, 37.91], [-9.61, 3.35, 35.51], [-9.61, 0.97, 35.51], [-9.61, 0.97, 33.12], [-9.61, 3.35, 33.12], [-9.61, 3.35, 30.75], [-9.61, 0.97, 30.72], [-9.61, 0.98, 28.45], [-9.61, 3.34, 28.49]], "largest_force_eV_per_A": 0.052}, "notes_on_the_results": {"warnings": ["The slab of SnO₂ carries a field, by which its levels are put 0.16 eV lower at the interface than in its middle. The values are less sure for that.", "The slab of TmN carries a field, by which its levels are put 0.12 eV higher at the interface than in its middle. The values are less sure for that.", "In r²SCAN's narrower gaps the two crystals' bands overlap, so charge that passes between them may make the offsets too small."]}, "run_times": ["structure search with the learned potential PET-MAD and D3 (152 atoms): 225 s on 16 vCPUs (Intel Xeon).", "r²SCAN+rVV10 potentials and edges of a bulk crystal in our DFT code, 2 runs (2 to 6 atoms): 4 to 6 s each on 16 vCPUs (AMD EPYC, Intel Xeon).", "HSE06 band edges of a bulk crystal in our DFT code (6 atoms): 5 s on 16 vCPUs (AMD EPYC).", "HSE06 band edges of a bulk crystal in our DFT code (2 atoms): 7 s on 16 vCPUs (AMD EPYC).", "r²SCAN+rVV10 relaxation of a slab in our DFT code, 3 runs (72 to 152 atoms): 49 to 482 s each on 16 vCPUs (AMD EPYC, Intel Xeon).", "r²SCAN+rVV10 single point of a slab in our DFT code, 3 runs (72 to 152 atoms): 35 to 268 s each on 16 vCPUs (AMD EPYC, Intel Xeon)."]}